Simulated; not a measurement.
{"material": "Imma BaAg₂(011) on P4₂/mnm MgF₂(100)", "family": "metals on semiconductors and insulators", "design": {"substrate": "MgF2", "film": "BaAg2", "fit": 1}, "method": "One abrupt interface between two stoichiometric slabs in vacuum, at 0 K, with the film strained to the substrate. Indices are on the axes of each space group's standard setting. Each crystal was relaxed beforehand in r²SCAN+rVV10 in VASP. The learned potential PET-MAD ranked its faces and endings, and with D3 chose the arrangement, and but for magnetic metals and some other magnets set the film's thinning and inner displacements and each slab's far face, which DFT holds as they are. r²SCAN+rVV10 in our DFT code (PAW, 480 eV, dipole correction) relaxed up to 6 Å on each side of the interface, and the same atoms of each slab alone, for up to three pairs of endings. The values are those of the pair with the highest work of separation less the cost of its two cuts, which is the potential's less what the bare slabs gain in DFT. Band edges are those of the unstrained bulk crystals in HSE06, plus any spin–orbit shift from r²SCAN in VASP, lined up by the atoms' potentials in each slab's middle, and followed to the interface along any field there.", "check_against_measurements": {"summary": "The barriers were compared with published measurements on 249 pairs, whatever face was measured and with a pair's two barriers related by its measured gap, and were 0.45 eV off for electrons and 0.53 for holes (root mean square), with the largest misses on wide gaps. Their differences between two substrates under one metal beat predicting none, though for electrons only narrowly without the gaps of over 5 eV, but those between two metals on one substrate didn't: they were 0.44 eV off against 0.38, though 70% of those measured at 0.2 eV or more had the right sign. The works were compared with those of 62 pairs, mostly from liquid drops on ceramics or glass and then raised by 28% (the median by which the solid metals' calculated surface energies exceed their liquids' measured surface tensions), and were 0.76 J/m² too high on average, most of all on nitrides, SiC and diamond, and their differences were worse than predicting none (1.04 against 0.54 J/m²). The dipole is unchecked. Where two metals' barriers were calculated to differ by 0.65 eV or more, the measured difference was typically a third of that, so a ranking of metals is the calculation's, and may not hold in real contacts. The 25 electron barriers that were calculated at 0.6 eV or less, with 1.5 eV or more for holes, were 0.5 eV too low on average. About a fifth of the library was added after this comparison: most of its magnets, ordered alloys and semimetals, every crystal of over 24 atoms, and those with Pr, Nd or a noble gas. Eleven electron barriers with those metals, seven of them Cr's, were then 0.77 eV off, or 0.43 without Cr on BN, which was 2.2 eV too low. Three more were stopped unfinished.", "properties": {"electron barrier": {"bar": "missed, with an error in a change of substrate of 0.63 eV, against a bar of 0.40 and 1.31 for predicting no change", "least_change_taken_as_resolved": "0.65 eV"}, "hole barrier": {"bar": "missed, with an error in a change of substrate of 0.80 eV, against a bar of 0.40 and 1.71 for predicting no change", "least_change_taken_as_resolved": "0.8 eV"}}, "failed": {"a barrier's change between two metals on one substrate": "an error of 0.44 eV, against a bar of 0.40 and 0.38 for predicting no change", "work of separation": "an error in a change of 1.04 J/m², against a bar of 0.45 and 0.54 for predicting no change"}}, "known_limit": "Against measurements of liquid metals on crystals with a gap, this method's works of separation did worse than predicting no change. They are those of ideal, clean faces, and can be many times the measured ones, above all on diamond, SiC and nitrides.", "warnings": ["Nothing tests how far the two crystals would react in time, or whether this interface could be grown. Other faces, endings or oxygen contents can give very different values."], "substrate": {"formula": "MgF2", "space_group": "P4_2/mnm", "lattice_lengths_A": [4.586, 4.586, 3.027], "face": "(100)", "cells_in_the_ending": 1, "outer_planes_before_relaxing": "F, Mg at 0.9 Å, F at 1.8 Å, F at 2.3 Å", "on_the_relaxed_bare_face": "each element's outermost atom lies at a depth of 0.0 Å for F and 1.0 Å for Mg", "hse06_gap_eV": 9.63, "r2scan_rvv10_gap_without_spin_orbit_coupling_eV": 8.14, "spin_orbit_coupling_included": false, "bare_ionisation_energy_eV": 11.62, "bare_electron_affinity_eV": 1.98}, "film": {"formula": "BaAg2", "space_group": "Imma", "lattice_lengths_A": [4.95, 7.989, 8.359], "face": "(011)", "cells_in_the_ending": 1, "outer_planes_before_relaxing": "BaAg, Ag at 1.1 Å, Ag at 2.3 Å", "on_the_relaxed_bare_face": "each element's outermost atom lies at a depth of 0.0 Å for Ba and 0.5 Å for Ag", "note": "The lattice lengths are the unstrained crystal's, and the bare levels the strained film's.", "bare_work_function_eV": 2.35}, "fit": "3 cells of BaAg₂(011) on 6 of MgF₂(100), with [11-1] along [001], in 83.3 Å² and 180 atoms; the film is strained by +1.3% and −4.2% in the plane and +1.3% along its normal", "values": {"electron_barrier_eV": 1.15, "hole_barrier_eV": 8.48, "work_of_separation_J_per_m2": 0.49, "shortest_distance_across_A": 2.62, "interface_dipole_eV": -0.79}, "standard_errors": {}, "definitions": {"electron_barrier_eV": "The substrate's conduction edge less the Fermi level.", "hole_barrier_eV": "The Fermi level less the substrate's valence edge.", "work_of_separation_J_per_m2": "The energy to part the interface into two relaxed slabs, with the film still strained.", "shortest_distance_across_A": "The shortest distance between an atom of the substrate and one of the film.", "interface_dipole_eV": "How far joining raises the film's levels against the substrate's, from where a common vacuum level puts them."}, "search": ["the learned potential PET-MAD, with D3's dispersion, relaxed 32 placings, and has a work of separation of 0.66 J/m² for this one", "MgF₂ ends, before relaxing and in one cell of its face, in F, Mg at 0.9 Å, F at 1.8 Å, F at 2.3 Å", "BaAg₂ ends, before relaxing and in one cell of its face, in BaAg, Ag at 1.1 Å, Ag at 2.3 Å"], "other_endings": [], "bonding": "shortest distance across 2.62 Å (Ba–F, the film's atom first); contacts within 1.17 times their covalent radii and 0.7 Å of both atoms' shortest: Ba–F 6.0 per nm² at 2.62–3.10 Å", "structure": {"cell_A": [[6.053, 0.0, 0.0], [0.0, 13.759, 0.0], [0.0, 0.0, 43.2]], "symbols": "F Mg F F Mg F F Mg F F Mg F F Mg F F Mg F F Mg F F Mg F F Mg F F Mg F F Mg F F Mg F F Mg F F Mg F F Mg F F Mg F F Mg F F Mg F F Mg F F Mg F F Mg F F Mg F F Mg F F Mg F F Mg F F Mg F F Mg F F Mg F F Mg F F Mg F F Mg F F Mg F F Mg F F Mg F F Mg F F Mg F F Mg F F Mg F F Mg F F Mg F F Mg F F Mg F F Mg F F Mg F F Mg F F Mg F F Mg F F Mg F Ba Ag Ag Ag Ag Ba Ba Ag Ag Ag Ag Ba Ba Ag Ag Ag Ag Ba Ba Ag Ag Ag Ag Ba Ba Ag Ag Ag Ag Ba Ba Ag Ag Ag Ag Ba", "substrate_atoms": 144, "positions_from_the_learned_potential_A": [[6.05, 1.64, 6.53], [1.51, 2.24, 7.52], [6.05, 3.31, 8.36], [1.51, 0.95, 8.98], [6.05, 0.0, 9.85], [1.51, 3.66, 10.74], [0.0, 1.37, 11.26], [1.51, 2.29, 12.16], [0.0, 3.2, 13.07], [1.51, 0.9, 13.55], [0.0, 0.0, 14.46], [1.51, 3.68, 15.36], [0.0, 1.39, 15.85], [1.51, 2.29, 16.75], [0.0, 3.2, 17.66], [1.51, 0.9, 18.14], [0.0, 0.0, 19.04], [1.51, 3.69, 20.0], [6.04, 1.34, 20.54], [1.51, 2.29, 21.35], [0.0, 3.19, 22.36], [1.52, 1.01, 22.88], [6.01, 0.01, 23.6], [1.64, 4.07, 24.8], [6.05, 6.22, 6.53], [1.51, 6.82, 7.52], [6.05, 7.89, 8.36], [1.51, 5.54, 8.98], [6.05, 4.59, 9.85], [1.51, 8.25, 10.74], [0.0, 5.96, 11.26], [1.51, 6.88, 12.16], [0.0, 7.78, 13.07], [1.51, 5.49, 13.55], [0.0, 4.59, 14.46], [1.51, 8.27, 15.36], [0.0, 5.97, 15.85], [1.51, 6.88, 16.75], [0.0, 7.78, 17.66], [1.51, 5.49, 18.14], [0.0, 4.59, 19.04], [1.52, 8.28, 20.0], [0.01, 5.94, 20.5], [1.52, 6.88, 21.33], [0.01, 7.8, 22.26], [1.49, 5.6, 22.87], [0.04, 4.53, 23.76], [1.51, 8.49, 24.69], [6.05, 10.81, 6.53], [1.51, 11.41, 7.52], [6.05, 12.48, 8.36], [1.51, 10.13, 8.98], [6.05, 9.18, 9.85], [1.51, 12.83, 10.74], [0.0, 10.55, 11.26], [1.51, 11.47, 12.16], [0.0, 12.37, 13.07], [1.51, 10.08, 13.55], [0.0, 9.17, 14.46], [1.51, 12.85, 15.36], [0.0, 10.56, 15.85], [1.51, 11.47, 16.75], [0.0, 12.37, 17.66], [1.51, 10.08, 18.14], [0.0, 9.17, 19.04], [1.51, 12.87, 20.0], [0.01, 10.52, 20.51], [1.51, 11.47, 21.33], [6.05, 12.39, 22.27], [1.54, 10.19, 22.88], [0.01, 9.15, 23.59], [1.39, 13.09, 24.7], [3.03, 1.64, 6.53], [4.54, 2.24, 7.52], [3.03, 3.31, 8.36], [4.54, 0.95, 8.98], [3.03, 0.0, 9.85], [4.54, 3.66, 10.74], [3.03, 1.37, 11.26], [4.54, 2.29, 12.16], [3.03, 3.2, 13.07], [4.54, 0.9, 13.55], [3.03, 0.0, 14.46], [4.54, 3.68, 15.36], [3.03, 1.39, 15.85], [4.54, 2.29, 16.75], [3.03, 3.2, 17.66], [4.54, 0.9, 18.14], [3.03, 0.0, 19.04], [4.55, 3.69, 20.01], [3.02, 1.36, 20.51], [4.53, 2.3, 21.36], [3.01, 3.23, 22.29], [4.47, 1.01, 22.9], [2.96, 13.65, 23.7], [4.49, 3.91, 24.71], [3.03, 6.22, 6.53], [4.54, 6.82, 7.52], [3.03, 7.89, 8.36], [4.54, 5.54, 8.98], [3.03, 4.59, 9.85], [4.54, 8.25, 10.74], [3.03, 5.96, 11.26], [4.54, 6.88, 12.16], [3.03, 7.78, 13.07], [4.54, 5.49, 13.55], [3.03, 4.59, 14.46], [4.54, 8.27, 15.36], [3.03, 5.97, 15.85], [4.54, 6.88, 16.75], [3.03, 7.78, 17.66], [4.54, 5.49, 18.14], [3.03, 4.59, 19.04], [4.54, 8.28, 20.0], [3.04, 5.92, 20.54], [4.55, 6.88, 21.34], [3.04, 7.78, 22.32], [4.61, 5.61, 22.89], [3.05, 4.62, 23.59], [4.6, 8.6, 24.71], [3.03, 10.81, 6.53], [4.54, 11.41, 7.52], [3.03, 12.48, 8.36], [4.54, 10.13, 8.98], [3.03, 9.18, 9.85], [4.54, 12.83, 10.74], [3.03, 10.55, 11.26], [4.54, 11.47, 12.16], [3.03, 12.37, 13.07], [4.54, 10.08, 13.55], [3.03, 9.17, 14.46], [4.54, 12.85, 15.36], [3.03, 10.56, 15.85], [4.54, 11.47, 16.75], [3.03, 12.37, 17.66], [4.54, 10.08, 18.14], [3.03, 9.17, 19.04], [4.54, 12.87, 19.99], [3.02, 10.53, 20.5], [4.54, 11.47, 21.32], [3.02, 12.37, 22.29], [4.55, 10.19, 22.83], [3.07, 9.15, 23.68], [4.53, 13.08, 24.71], [2.74, 0.07, 36.67], [5.77, 1.46, 36.19], [5.84, 12.51, 35.56], [3.6, 11.48, 34.23], [1.65, 13.35, 33.28], [4.66, 0.97, 33.12], [3.55, 11.47, 30.78], [0.52, 12.85, 30.62], [4.58, 0.95, 29.65], [2.34, 13.7, 28.34], [2.47, 10.98, 27.73], [5.5, 12.38, 27.12], [4.76, 9.25, 36.67], [1.73, 10.63, 36.19], [1.81, 7.92, 35.56], [5.62, 6.89, 34.23], [3.67, 8.76, 33.28], [0.63, 10.14, 33.12], [5.55, 6.88, 30.8], [2.52, 8.25, 30.65], [0.57, 10.13, 29.64], [4.36, 9.09, 28.37], [4.42, 6.38, 27.75], [1.37, 7.75, 27.22], [0.72, 4.66, 36.67], [3.75, 6.05, 36.19], [3.82, 3.33, 35.56], [1.58, 2.31, 34.23], [5.68, 4.18, 33.28], [2.65, 5.56, 33.12], [1.52, 2.29, 30.78], [4.53, 3.66, 30.64], [2.55, 5.52, 29.67], [0.27, 4.5, 28.4], [0.36, 1.81, 27.73], [3.34, 3.23, 27.09]], "relaxed_positions_A": [[6.05, 1.64, 6.53], [1.51, 2.24, 7.52], [6.05, 3.31, 8.36], [1.51, 0.95, 8.98], [6.05, 0.0, 9.85], [1.51, 3.66, 10.74], [0.0, 1.37, 11.26], [1.51, 2.29, 12.16], [0.0, 3.2, 13.07], [1.51, 0.9, 13.55], [0.0, 0.0, 14.46], [1.51, 3.68, 15.36], [0.0, 1.39, 15.85], [1.51, 2.29, 16.75], [0.0, 3.2, 17.66], [1.51, 0.9, 18.14], [0.0, 0.0, 19.04], [1.51, 3.66, 19.94], [6.04, 1.36, 20.51], [1.51, 2.3, 21.38], [0.01, 3.23, 22.3], [1.52, 1.02, 22.88], [6.0, 0.05, 23.65], [1.66, 3.96, 24.73], [6.05, 6.22, 6.53], [1.51, 6.82, 7.52], [6.05, 7.89, 8.36], [1.51, 5.54, 8.98], [6.05, 4.59, 9.85], [1.51, 8.25, 10.74], [0.0, 5.96, 11.26], [1.51, 6.88, 12.16], [0.0, 7.78, 13.07], [1.51, 5.49, 13.55], [0.0, 4.59, 14.46], [1.51, 8.27, 15.36], [0.0, 5.97, 15.85], [1.51, 6.88, 16.75], [0.0, 7.78, 17.66], [1.51, 5.49, 18.14], [0.0, 4.59, 19.04], [1.52, 8.25, 19.94], [0.01, 5.96, 20.47], [1.52, 6.9, 21.37], [0.02, 7.87, 22.19], [1.49, 5.61, 22.86], [0.03, 4.51, 23.82], [1.52, 8.32, 24.56], [6.05, 10.81, 6.53], [1.51, 11.41, 7.52], [6.05, 12.48, 8.36], [1.51, 10.13, 8.98], [6.05, 9.18, 9.85], [1.51, 12.83, 10.74], [0.0, 10.55, 11.26], [1.51, 11.47, 12.16], [0.0, 12.37, 13.07], [1.51, 10.08, 13.55], [0.0, 9.17, 14.46], [1.51, 12.85, 15.36], [0.0, 10.56, 15.85], [1.51, 11.47, 16.75], [0.0, 12.37, 17.66], [1.51, 10.08, 18.14], [0.0, 9.17, 19.04], [1.51, 12.84, 19.94], [-0.0, 10.54, 20.48], [1.5, 11.48, 21.38], [6.04, 12.47, 22.2], [1.54, 10.19, 22.88], [0.03, 9.15, 23.64], [1.35, 12.92, 24.6], [3.03, 1.64, 6.53], [4.54, 2.24, 7.52], [3.03, 3.31, 8.36], [4.54, 0.95, 8.98], [3.03, 0.0, 9.85], [4.54, 3.66, 10.74], [3.03, 1.37, 11.26], [4.54, 2.29, 12.16], [3.03, 3.2, 13.07], [4.54, 0.9, 13.55], [3.03, 0.0, 14.46], [4.54, 3.68, 15.36], [3.03, 1.39, 15.85], [4.54, 2.29, 16.75], [3.03, 3.2, 17.66], [4.54, 0.9, 18.14], [3.03, 0.0, 19.04], [4.55, 3.67, 19.95], [3.02, 1.37, 20.48], [4.53, 2.31, 21.4], [3.01, 3.29, 22.21], [4.45, 1.02, 22.89], [2.94, 13.64, 23.76], [4.47, 3.76, 24.58], [3.03, 6.22, 6.53], [4.54, 6.82, 7.52], [3.03, 7.89, 8.36], [4.54, 5.54, 8.98], [3.03, 4.59, 9.85], [4.54, 8.25, 10.74], [3.03, 5.96, 11.26], [4.54, 6.88, 12.16], [3.03, 7.78, 13.07], [4.54, 5.49, 13.55], [3.03, 4.59, 14.46], [4.54, 8.27, 15.36], [3.03, 5.97, 15.85], [4.54, 6.88, 16.75], [3.03, 7.78, 17.66], [4.54, 5.49, 18.14], [3.03, 4.59, 19.04], [4.54, 8.25, 19.94], [3.04, 5.94, 20.5], [4.56, 6.9, 21.37], [3.05, 7.85, 22.26], [4.61, 5.61, 22.87], [3.06, 4.64, 23.6], [4.62, 8.48, 24.63], [3.03, 10.81, 6.53], [4.54, 11.41, 7.52], [3.03, 12.48, 8.36], [4.54, 10.13, 8.98], [3.03, 9.18, 9.85], [4.54, 12.83, 10.74], [3.03, 10.55, 11.26], [4.54, 11.47, 12.16], [3.03, 12.37, 13.07], [4.54, 10.08, 13.55], [3.03, 9.17, 14.46], [4.54, 12.85, 15.36], [3.03, 10.56, 15.85], [4.54, 11.47, 16.75], [3.03, 12.37, 17.66], [4.54, 10.08, 18.14], [3.03, 9.17, 19.04], [4.54, 12.84, 19.93], [3.02, 10.55, 20.48], [4.53, 11.49, 21.36], [3.01, 12.43, 22.24], [4.56, 10.21, 22.84], [3.07, 9.17, 23.75], [4.53, 12.95, 24.6], [2.75, -0.01, 36.49], [5.79, 1.38, 36.01], [5.86, 12.42, 35.38], [3.62, 11.39, 34.05], [1.66, 13.26, 33.1], [4.68, 0.89, 32.94], [3.55, 11.41, 30.58], [0.52, 12.78, 30.47], [4.64, 0.9, 29.42], [2.36, 13.6, 28.16], [2.46, 10.85, 27.37], [5.52, 12.27, 26.97], [4.77, 9.16, 36.49], [1.75, 10.55, 36.01], [1.82, 7.84, 35.38], [5.64, 6.81, 34.05], [3.68, 8.68, 33.1], [0.65, 10.06, 32.94], [5.55, 6.8, 30.61], [2.53, 8.19, 30.5], [0.6, 10.07, 29.45], [4.35, 8.99, 28.24], [4.41, 6.27, 27.42], [1.37, 7.68, 27.1], [0.74, 4.58, 36.49], [3.77, 5.96, 36.01], [3.84, 3.25, 35.38], [1.6, 2.22, 34.05], [5.7, 4.09, 33.1], [2.66, 5.47, 32.94], [1.52, 2.21, 30.58], [4.54, 3.59, 30.49], [2.58, 5.45, 29.46], [0.26, 4.39, 28.23], [0.36, 1.69, 27.35], [3.34, 3.14, 26.93]], "largest_force_eV_per_A": 0.071}, "run_times": ["structure search with the learned potential PET-MAD and D3 (180 atoms): 287 s on 16 vCPUs (AMD EPYC).", "r²SCAN+rVV10 potentials and edges of a bulk crystal in our DFT code (6 atoms): 3 s on 16 vCPUs (AMD EPYC).", "HSE06 band edges of a bulk crystal in our DFT code (6 atoms): 5 s on 16 vCPUs (Intel Xeon).", "r²SCAN+rVV10 relaxation of a slab in our DFT code (180 atoms): 2,176 s on 16 vCPUs (Intel Xeon).", "r²SCAN+rVV10 single point of a slab in our DFT code, 2 runs (144 to 180 atoms): 118 to 675 s each on 16 vCPUs (Intel Xeon).", "r²SCAN+rVV10 relaxation of a slab in our DFT code (144 atoms): 224 s on 16 vCPUs (Intel Xeon).", "r²SCAN+rVV10 relaxation of a slab in our DFT code (36 atoms): 251 s on 16 vCPUs (Intel Xeon).", "r²SCAN+rVV10 single point of a slab in our DFT code (36 atoms): 159 s on 16 vCPUs (Intel Xeon)."]}